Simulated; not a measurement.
{"formula": "Rb4RaCl6", "space_group": "Cmcm", "property": "orbital make-up of the electronic states", "method": {"name": "r²SCAN+rVV10, with Löwdin's projections of the states", "program": "our DFT code", "known_error": "In our tests on 61 crystals, our DFT code and VASP agreed within 0.05 eV on a centre and 1 point on a share nine times in ten, but another choice of orbitals often changes a share by 10 to 60% of itself, and typically moves a centre by 0.1 eV, or by 0.3 for an early metal's d and 0.7 for a metal's p."}, "notes": ["Our DFT code projects the states on free atoms' orbitals, made orthogonal by Löwdin's method, and our own script averages over energy, so counts and shares are approximate.", "A shell's centre is the mean energy of the middle 80% of its filled states, over all its element's atoms, and its marks are the means around their 10% and 90% points. Its count includes its share of the bonds, so a formally empty shell has one too.", "Energies are from the valence-band top, and states are counted down to −17 eV. A shell may have gaps between its marks, so its centre is a mean and needn't be a level. Weight in a distant band can pull a mark far out, and the centre too.", "The shares of the highest filled and the lowest empty state are means over any states that are degenerate with them. Those within 0.3 eV can differ, since a flatter band nearby can outweigh that state.", "The empty d shell of Ra is projected on for the shares, and not for the counts.", "The d shell of Ra is wide enough to take in part of the neighbours' states, so its weight in the filled states can be too high.", "These states are calculated without spin–orbit coupling, which would split Rb 4p.", "The remaining notes are on the crystal's structure and ground state.", "Nearly all the compounds of Ra from which the hull is built are copies of like elements' compounds, so a missing competing phase is likelier than usual.", "The gap of a halide in r²SCAN+rVV10 is typically 25 to 35% too narrow, by our tests."], "caution": "Some of these results are doubtful; see the notes after them.", "values": {"filled_shells": {"Rb 4p": {"electrons_per_atom": 6.0, "centre_eV": -8.35, "lower_mark_eV": -8.5, "upper_mark_eV": -8.2}, "Cl 3p": {"electrons_per_atom": 5.8, "centre_eV": -0.6, "lower_mark_eV": -1.2, "upper_mark_eV": -0.2}}, "shares_within_0.3_eV_of_the_valence_band_top_percent": {"Cl 3p": 98, "the rest": 2}, "shares_within_0.3_eV_of_the_conduction_band_bottom_percent": {"Ra 6d": 6, "Cl 3p": 2, "the rest": 92}, "shares_of_the_highest_filled_state_percent": {"Cl 3p": 98, "the rest": 2}, "shares_of_the_lowest_empty_state_percent": {"Ra 6d": 4, "the rest": 96}}, "structure": {"cell": {"a": 4.527, "b": 15.322, "c": 22.156}, "sites": [["Rb", "8f", 0, 0.0868, 0.1326], ["Rb", "8f", 0, 0.3571, 0.039], ["Ra", "4c", 0, 0.8368, 0.25], ["Cl", "4a", 0, 0, 0], ["Cl", "4c", 0, 0.1979, 0.25], ["Cl", "8f", 0, 0.2664, 0.5996], ["Cl", "8f", 0, 0.4396, 0.1701]], "relaxed_in": "r²SCAN+rVV10", "starting_structure": "a guess, made by putting other elements into another crystal's structure, with its cell estimated from like compounds, by learned potentials and a fit to DFT's volumes"}, "ground_state": {"method": "r²SCAN+rVV10", "program": "our DFT code", "energy_above_hull_meV_per_atom": 45, "magnetic_order": "none"}, "notes_on_the_results": {"notes": ["The highest energy at which Rb 4p holds most of the states is −8.18 eV, and the next band begins 6.60 eV above that.", "The rest of the states lies in shells that aren't named, such as most elements' outer s, or in no orbital, as between the atoms. At the conduction-band bottom it is so large that the named shells are a poor description. Most metals' empty p shells aren't projected on, so their neighbours' counts and shares take in part of that weight."]}, "run_times": {"this_property": ["Our DFT code, r²SCAN+rVV10 single point with density of states, 2 runs (22 atoms, 108 k-points, 507-point k-mesh for the density of states): 2.1 to 2.7 min each on 16 vCPUs (Intel Xeon).", "Of these, the runs added for the analysis of the shells (methods run: r²SCAN+rVV10) used 34 vCPU-minutes.", "Of these, the runs added for the analysis of the band edges (methods run: r²SCAN+rVV10) used 43 vCPU-minutes.", "A calculation may also rest on runs that weren't added for it."]}}